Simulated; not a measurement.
{"formula": "SrMg2(AsO4)2", "space_group": "P-1", "property": "lattice thermal conductivity", "of": {"temperature_K": 300}, "method": {"name": "the phonons' Boltzmann equation with three-phonon, four-phonon and isotope scattering, and wave-like tunnelling between branches, on forces from r²SCAN", "program": "The DFT code, phono3py 4.13 and FourPhonon 1.3, with our own scripts for the force constants", "known_error": "In our test of r²SCAN near 300 K on 44 crystals that are bonded in three dimensions, it lay typically 13% above single crystals' measured values and 50% above polycrystals', and one in ten was off by a factor of 2."}, "notes": ["The crystal is taken as perfectly ordered, and any mixing of its elements on one kind of site, as in a solid solution, would usually lower the conductivity, and greatly if their masses differ widely.", "The conductivity is a mean over directions, for the perfect lattice as it is at 0 K, whether or not that survives to this temperature.", "The force constants were fitted to the forces in 142 randomly displaced supercells, with Born charges found by perturbation theory with r²SCAN.", "The strongest bonds set the cubic forces' share, which says little of a loosely held atom.", "The carriers' medians are weighted by the heat that each mode carries, and that of the free path needn't be the product of the other two. These medians follow whichever modes still carry the heat, so more scattering can raise them.", "Branches are counted from the lowest at each wavevector.", "The phonons' mesh has 245 wavevectors, and a listed mode's share of the heat is that of all its equivalent wavevectors together. The modes nearest Γ also stand for the longer waves that the mesh misses, so their shares, and those of the lowest frequencies, depend on the mesh.", "Tunnelling between branches is in the conductivity, and is left out of the shares of the heat and of the medians.", "An element's sites are numbered in the order in which the structure lists them.", "Wavevectors q are in the reciprocal axes of the conventional cell.", "The remaining notes are on the crystal's structure and ground state.", "The gap in r²SCAN is typically 20 to 30% too narrow, by our tests."], "values": {"conductivity_W_per_m_K": 2.7, "conductivity_by_axis_W_per_m_K": {"a": 3.4, "b": 2.1, "c": 2.5}, "principal_conductivities_W_per_m_K": [2.1, 2.5, 3.4], "isotopically_pure_conductivity_W_per_m_K": 2.7, "conductivity_in_100_nm_grains_W_per_m_K": 2.1, "conductivity_by_axis_within_one_100_nm_grain_W_per_m_K": {"a": 2.6, "b": 1.7, "c": 1.9}, "frequency_below_which_heat_is_carried_in_100_nm_grains_cm-1": {"50%": 64, "90%": 187}, "percent_of_heat_by_the_lowest_three_branches_in_100_nm_grains": 66, "lattice_thermal_diffusivity_mm2_per_s": 1.1, "isochoric_heat_capacity_MJ_per_m3_K": 2.35, "heat_carriers": {"median_free_path_nm": 27, "median_speed_km_per_s": 3.0, "median_lifetime_ps": 8.0, "percent_of_heat_capacity_that_carries_half_the_heat": 0.5}, "frequency_below_which_heat_is_carried_cm-1": {"50%": 58, "90%": 154}, "percent_of_heat_by_frequency_cm-1": {"0 to 50": 42, "50 to 100": 40, "100 to 150": 8, "150 to 200": 4, "200 to 250": 1, "250 to 300": 1, "over 300": 5}, "percent_of_heat_by_branch": {"1": 21, "2": 30, "3": 24, "4": 3, "5": 3, "6": 2, "7 to 78": 17}, "modes_that_carry_the_most_heat": [{"branch": 1, "at": "q = (1/7, 0, 0)", "equivalent_wavevectors": 2, "frequency_cm-1": 27, "speed_km_per_s": 3.1, "lifetime_ps": 55, "percent_of_heat": 4.7}, {"branch": 2, "at": "q = (0, 1/7, −1/5)", "equivalent_wavevectors": 2, "frequency_cm-1": 26, "speed_km_per_s": 3.0, "lifetime_ps": 58, "percent_of_heat": 4.0}, {"branch": 3, "at": "q = (1/7, 0, 0)", "equivalent_wavevectors": 2, "frequency_cm-1": 58, "speed_km_per_s": 5.9, "lifetime_ps": 11, "percent_of_heat": 3.5}, {"branch": 3, "at": "q = (0, 0, 1/5)", "equivalent_wavevectors": 2, "frequency_cm-1": 44, "speed_km_per_s": 5.4, "lifetime_ps": 16, "percent_of_heat": 3.5}, {"branch": 3, "at": "q = (0, 1/7, 0)", "equivalent_wavevectors": 2, "frequency_cm-1": 38, "speed_km_per_s": 5.4, "lifetime_ps": 12, "percent_of_heat": 2.5}, {"branch": 2, "at": "q = (0, 1/7, 0)", "equivalent_wavevectors": 2, "frequency_cm-1": 26, "speed_km_per_s": 3.5, "lifetime_ps": 27, "percent_of_heat": 2.4}, {"branch": 3, "at": "q = (1/7, 0, −1/5)", "equivalent_wavevectors": 2, "frequency_cm-1": 60, "speed_km_per_s": 5.4, "lifetime_ps": 9.2, "percent_of_heat": 2.2}, {"branch": 3, "at": "q = (1/7, −1/7, 0)", "equivalent_wavevectors": 2, "frequency_cm-1": 58, "speed_km_per_s": 5.3, "lifetime_ps": 9.7, "percent_of_heat": 2.2}], "heat_capacity_weighted_anharmonic_linewidth_percent_of_frequency": 2.7, "cubic_forces_at_classical_thermal_displacements_percent_of_harmonic": 15, "four_phonon_percent_of_heat_carrying_phonons_scattering": 6, "tunnelling_percent_of_conductivity": 16}, "structure": {"cell": {"a": 5.64, "b": 7.094, "c": 9.41, "alpha": 111.51, "beta": 100.95, "gamma": 98.58}, "sites": [["Sr", "2i", 0.2487, 0.2, 0.447], ["Mg", "2i", 0.1358, 0.8567, 0.0582], ["Mg", "2i", 0.4812, 0.3876, 0.1606], ["As", "2i", 0.103, 0.5779, 0.2579], ["As", "2i", 0.3455, 0.0238, 0.8019], ["O", "2i", 0.105, 0.9461, 0.8685], ["O", "2i", 0.1218, 0.399, 0.0833], ["O", "2i", 0.1562, 0.8178, 0.2614], ["O", "2i", 0.1706, 0.475, 0.7004], ["O", "2i", 0.2385, 0.9913, 0.6152], ["O", "2i", 0.3472, 0.5448, 0.3758], ["O", "2i", 0.4383, 0.1215, 0.1931], ["O", "2i", 0.4782, 0.7379, 0.0623]], "relaxed_in": "r²SCAN", "starting_structure": "a guess, made by putting other elements into another crystal's structure, and relaxing or resizing it with learned potentials"}, "ground_state": {"method": "r²SCAN", "program": "dft", "energy_above_hull_meV_per_atom": 0, "magnetic_order": "none"}, "notes_on_the_results": {"notes": ["The direction of the lowest principal value lies 9° from b.", "The conductivity would be 6% higher without four-phonon scattering, and unchanged in the relaxation-time approximation.", "Our own correction for the longest sound waves, which phono3py's mesh samples poorly, gives 16% of the conductivity.", "The grains' walls are taken to scatter every phonon. The conductivity in grains includes 0.42 W/(m K) of tunnelling, which was calculated again with the walls' scattering added to the modes' widths. The values by axis within one grain include tunnelling.", "Tunnelling isn't calculated again for the mean values without four-phonon scattering and with one isotope of each element, but is held at 0.42 W/(m K).", "By the fitted force constants, the lowest optical mode at Γ is 74 cm⁻¹, with 55% of its kinetic energy on Sr, 23% on O and 16% on As (11% on As1); and the lowest mode of the waves that double the cell, at q = (1/2, 1/2, 1/2), is 53 cm⁻¹, with 34% of its kinetic energy on O (12% on O8), 30% on As (22% on As2), 22% on Sr and 14% on Mg (13% on Mg2). A mode can be low because its atoms are heavy, so these shares needn't show which atom is held most loosely.", "A separate calculation of its harmonic spectrum, by frozen waves, found no imaginary mode at its own wavevectors."]}, "run_times": {"this_property": ["Drawing of randomly displaced supercells: 5 s on 4 vCPUs (Intel Xeon).", "r²SCAN single point, 146 runs: from 6 s (78 atoms, 4 k-points) to 80 s (130 atoms, 4 k-points) on 16 vCPUs, summing to 60 min.", "r²SCAN DFPT permittivity and Born charges with their ground state (26 atoms, 36 k-points, further k-points of its own for the field's response): 47 s on 16 vCPUs (Intel Xeon).", "phono3py and FourPhonon, phonon Boltzmann transport with three-phonon scattering and randomly sampled four-phonon processes, after a fit of force constants to given forces (26 atoms, 245 three-phonon q-points): 23 min on 16 vCPUs (AMD EPYC).", "Together these used 22 vCPU-hours."]}}